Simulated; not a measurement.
{"formula": "Ba5Bi2O10", "space_group": "Cc", "property": "elastic stiffness", "method": {"name": "r²SCAN, from the stresses under strains of about 1% with the atoms relaxed, at 0 K", "program": "dft", "known_error": "In our tests of r²SCAN on semiconductors and insulators without moments, the bulk modulus was typically 6% from the measured one (167 crystals), and the shear modulus 4%, mostly too high (57)."}, "notes": ["The constants are the independent ones, in Voigt's notation, with x along a and y in the plane of a and b.", "The first three moduli are a polycrystal's, as Hill's means of Reuss's and Voigt's bounds, and they give the sound speeds and the Debye temperature. The hydrostatic bulk modulus is a single crystal's, in the limit of zero pressure. The minimum conductivity is Cahill's estimate of what vibrations alone would carry in the same solid fully disordered, at high temperature, and isn't the crystal's.", "An elastically stable crystal can still have unstable vibrations.", "The values leave out spin–orbit coupling.", "The remaining notes are on the crystal's structure and ground state.", "The gap in r²SCAN is typically 20 to 30% too narrow, by our tests."], "caution": "The crystal's structure or ground state is in some doubt; see the notes after the results.", "structure": {"cell": {"a": 6.254, "b": 10.869, "c": 18.474, "beta": 88.55}, "sites": [["Ba", "4a", 0, 0.0088, 0], ["Ba", "4a", 0.0223, 0.0145, 0.7442], ["Ba", "4a", 0.0226, 0.3175, 0.8951], ["Ba", "4a", 0.0475, 0.3409, 0.3507], ["Ba", "4a", 0.505, 0.1685, 0.6235], ["Bi", "4a", 0.0241, 0.3473, 0.7042], ["Bi", "4a", 0.4951, 0.1716, 0.0416], ["O", "4a", 0.0899, 0.4811, 0.2439], ["O", "4a", 0.182, 0.2136, 0.4779], ["O", "4a", 0.2532, 0.3829, 0.6112], ["O", "4a", 0.2119, 0.2353, 0.0032], ["O", "4a", 0.2562, 0.2541, 0.7586], ["O", "4a", 0.2699, 0.1843, 0.2745], ["O", "4a", 0.3157, 0.067, 0.1256], ["O", "4a", 0.4463, 0.4184, 0.3729], ["O", "4a", 0.5182, 0.0174, 0.9781], ["O", "4a", 0.4655, 0.3077, 0.132]], "relaxed_in": "r²SCAN", "starting_structure": "a guess, made by putting other elements into another crystal's structure, and relaxing or resizing it with learned potentials"}, "values": {"bulk_modulus_GPa": 58.3, "shear_modulus_GPa": 27.5, "young_modulus_GPa": 71.3, "poisson_ratio": 0.3, "elastically_stable": true, "elastic_constants_GPa": {"C11": 80.1, "C12": 32.7, "C13": 38.7, "C22": 86.8, "C23": 40.4, "C33": 160, "C44": 22.2, "C55": 23.0, "C66": 26.7, "C15": -2.0, "C25": -4.0, "C35": 1.9, "C46": 1.6}, "density_g_per_cm3": 6.69, "hydrostatic_bulk_modulus_GPa": 55.3, "bulk_modulus_bounds_GPa": [55.3, 61.2], "shear_modulus_bounds_GPa": [26.2, 28.7], "universal_anisotropy_index": 0.58, "bulk_over_shear_modulus": 2.12, "young_moduli_along_x_y_z_GPa": [63.8, 68.6, 133], "linear_compressibilities_along_x_y_z_per_TPa": [8.4, 7.35, 2.33], "longitudinal_sound_speed_km_per_s": 3.77, "transverse_sound_speed_km_per_s": 2.03, "mean_sound_speed_km_per_s": 2.26, "debye_temperature_K": 255, "minimum_lattice_thermal_conductivity_W_per_m_K": 0.62}, "ground_state": {"method": "r²SCAN", "program": "dft", "energy_above_hull_meV_per_atom": 5, "magnetic_order": "none"}, "notes_on_the_results": {"notes": ["The remaining notes are on the crystal's structure and ground state.", "The crystal's relaxation moved far from the starting structure."]}, "run_times": {"this_property": ["r²SCAN relaxation in a fixed cell for the elastic constants, 9 runs (34 atoms, 30 k-points): from 42 s (3 steps) to 2.0 min (9 steps) on 16 vCPUs (AMD EPYC), summing to 11 min."]}}